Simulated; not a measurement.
{"formula": "AgGaSnTe4", "space_group": "I-4", "property": "effective masses", "method": {"name": "r²SCAN+rVV10 without spin–orbit coupling or phonons, as the bare bands' conductivity masses, averaged over each edge's carriers at 300 K", "program": "The DFT code and BoltzTraP2 26.3.1", "known_error": "In our tests against HSE06 with spin–orbit coupling, r²SCAN's mean masses were 8% off for the electrons of 12 semiconductors and 13% off for the holes of nine, which were mostly too light."}, "notes": ["A carrier's mass is the harmonic mean over directions.", "The distance to the next band is the least at one k-point, among the states within 0.1 eV of the edge.", "Spin–orbit coupling on its heavy atoms can change the masses markedly.", "Spin–orbit coupling splits a degenerate valence top, and can make the holes' density-of-states mass lighter.", "Coordinates of k are in the reciprocal axes of the conventional cell.", "The remaining notes are on the crystal's structure and ground state.", "r²SCAN+rVV10 puts Cu's and Ag's filled d levels too high, so such a compound's gap is typically 0.6 to 1.1 eV too narrow, and can close.", "With spin–orbit coupling a gap in r²SCAN+rVV10 is usually too narrow, so it needn't be nearer the real one than the gap without."], "values": {"electron_mass_mₑ": 0.42, "electron_masses_by_direction_mₑ": {"in the ab plane": 0.49, "along c": 0.32}, "electron_density_of_states_mass_mₑ": 0.4, "effective_density_of_conduction_states_at_300_K_per_cm3": 6.4e+18, "conduction_bottom_at": "zone-boundary point k = (0, 0, 1)", "distance_to_the_next_conduction_band_eV": 0.65, "hole_mass_mₑ": 0.45, "hole_masses_by_direction_mₑ": {"in the ab plane": 0.42, "along c": 0.53}, "hole_density_of_states_mass_mₑ": 0.99, "effective_density_of_valence_states_at_300_K_per_cm3": 2.5e+19, "valence_top_at": "Γ", "distance_to_the_next_valence_band_eV": 0.0}, "structure": {"cell": {"a": 6.221, "c": 11.883}, "sites": [["Ag", "2a", 0, 0, 0], ["Ga", "2c", 0, 0.5, 0.25], ["Sn", "2b", 0, 0, 0.5], ["Te", "8g", 0.2374, 0.2626, 0.6422]], "relaxed_in": "r²SCAN+rVV10", "starting_structure": "a guess, made by putting other elements into another crystal's structure, and relaxing or resizing it with learned potentials"}, "ground_state": {"method": "r²SCAN+rVV10", "program": "dft", "energy_above_hull_meV_per_atom": 11, "magnetic_order": "none"}, "notes_on_the_results": {"notes": ["Two bands meet at the valence top."]}, "run_times": {"this_property": ["r²SCAN+rVV10 single point with band energies (7 atoms, 5×5×5 k-mesh, bands at 39 k-points): 20 s on 4 vCPUs (AMD EPYC).", "r²SCAN+rVV10 single point with band energies, 5 runs (7 atoms, 5×5×5 k-mesh): from 15 s (bands at 320 k-points) to 18 s (bands at 271 k-points) on 16 vCPUs (AMD EPYC), summing to 83 s.", "BoltzTraP2, band interpolation and Boltzmann transport (7 atoms, 4 bands, 797 irreducible k-points): 23 s on 4 vCPUs (AMD EPYC).", "Together these used 25 vCPU-minutes."]}}